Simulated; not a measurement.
{"series": "Adsorption of the compounds MCl4 on bare monoclinic ZrO₂(-111), beyond DFT", "what_changes": "the central atom M", "about": "These values are gathered from the members' own records, and the series may have further members that aren't given here. A pair of members is compared in the methods that have both. The methods disagree on it if two put it in opposite orders, each by more than any stated margin, and it's otherwise too close to tell if one is within that margin. Signs are counted likewise. A percentage is null where the mean size is within the margin. Agreement between methods doesn't show that they're right.", "quantities": [{"quantity": "adsorption energy, in eV", "methods_and_checks": ["Plane-wave PAW DFT, with one adsorbate in a periodic slab's cell. A learned potential proposed the poses, r²SCAN+rVV10 relaxed the best, and the other functionals took its lowest structure, which they relaxed again on metals and left as it was elsewhere, so another form may be lower in them. Each value is for the lowest structure found in which the adsorbate stays whole, counted from the clean slab and the free adsorbate, and is negative for binding. A member that reacted in every start, or in effect in its lowest structure, is missing. Reactions weren't searched for and no barrier was calculated, so a member with no remark on a lower product may be only metastable too. Members can also differ in their cell, as each one's coverage shows, and unlike surfaces in their slab's thickness and in how fully they're ended. The methods beyond DFT are single points on r²SCAN+rVV10's structures. The RPA takes the whole slab and PBEsol's orbitals, and rSE adds renormalised single excitations. A CCSD(T)-corrected value is RPA+rSE's on the slab, or failing that r²SCAN+rVV10's, plus CCSD(T)'s difference from it on a capped cluster."], "members": [{"member": "SiCl4", "note": "0.8 per nm²; Si bonded to the surface's O at 1.68 Å; the search also met a lower product of a reaction, at -2.92 eV in r²SCAN+rVV10; in r²SCAN+rVV10 its class is unchecked against measurements; in RPA+rSE its class is unchecked against measurements", "RPA+rSE": -1.66, "RPA": -1.45, "r²SCAN+rVV10": -1.73, "rev-vdW-DF2": -1.43, "RPBE-D3": -1.14, "HSE06-D3": -2.04, "ωB97M-V": -1.87}, {"member": "TiCl4", "note": "0.8 per nm²; Ti bonded to the surface's O at 1.74 Å; in r²SCAN+rVV10 its class is unchecked against measurements; in RPA+rSE its class is unchecked against measurements", "RPA+rSE": -3.03, "RPA": -2.83, "r²SCAN+rVV10": -3.05, "rev-vdW-DF2": -2.56, "RPBE-D3": -2.27, "HSE06-D3": -3.39, "ωB97M-V": -3.29}, {"member": "HfCl4", "note": "0.8 per nm²; Hf bonded to the surface's O at 1.99 Å, with 1 Hf–Cl bond much stretched; in r²SCAN+rVV10 its class is unchecked against measurements; its own record has a doubt; in RPA+rSE its class is unchecked against measurements", "RPA+rSE": -3.52, "RPA": -3.2, "r²SCAN+rVV10": -3.42, "rev-vdW-DF2": -2.88, "RPBE-D3": -2.45, "HSE06-D3": -3.71, "ωB97M-V": -3.7}], "agreement": {"margin": 0.05, "all methods": {"on_each_member's_sign": {"agree": 3, "disagree": 0}, "on_each_pair's_order": {"agree": 3, "disagree": 0}}, "RPA against RPA+rSE": {"on_each_member's_sign": {"agree": 3, "disagree": 0}, "on_each_pair's_order": {"agree": 3, "disagree": 0}, "mean_difference": 0.243, "mean_absolute_difference_as_percent_of_the_mean_size": 8.9, "mean_absolute_difference_in_changes_between_members_as_percent_of_their_mean_size": 6.5}, "r²SCAN+rVV10 against RPA+rSE": {"on_each_member's_sign": {"agree": 3, "disagree": 0}, "on_each_pair's_order": {"agree": 3, "disagree": 0}, "mean_difference": 0.00333, "mean_absolute_difference_as_percent_of_the_mean_size": 2.3, "mean_absolute_difference_in_changes_between_members_as_percent_of_their_mean_size": 9.1}, "rev-vdW-DF2 against RPA+rSE": {"on_each_member's_sign": {"agree": 3, "disagree": 0}, "on_each_pair's_order": {"agree": 3, "disagree": 0}, "mean_difference": 0.447, "mean_absolute_difference_as_percent_of_the_mean_size": 16.3, "mean_absolute_difference_in_changes_between_members_as_percent_of_their_mean_size": 22.0}, "RPBE-D3 against RPA+rSE": {"on_each_member's_sign": {"agree": 3, "disagree": 0}, "on_each_pair's_order": {"agree": 3, "disagree": 0}, "mean_difference": 0.783, "mean_absolute_difference_as_percent_of_the_mean_size": 28.6, "mean_absolute_difference_in_changes_between_members_as_percent_of_their_mean_size": 29.6}, "HSE06-D3 against RPA+rSE": {"on_each_member's_sign": {"agree": 3, "disagree": 0}, "on_each_pair's_order": {"agree": 3, "disagree": 0}, "mean_difference": -0.31, "mean_absolute_difference_as_percent_of_the_mean_size": 11.3, "mean_absolute_difference_in_changes_between_members_as_percent_of_their_mean_size": 10.2}, "ωB97M-V against RPA+rSE": {"on_each_member's_sign": {"agree": 3, "disagree": 0}, "on_each_pair's_order": {"agree": 3, "disagree": 0}, "mean_difference": -0.217, "mean_absolute_difference_as_percent_of_the_mean_size": 7.9, "mean_absolute_difference_in_changes_between_members_as_percent_of_their_mean_size": 4.3}}}]}